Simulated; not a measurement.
{"series": "Selective deposition: WCl₅ [tungsten pentachloride] on a layer of each inhibitor on amorphous Si₃N₄ with 4.3 NH₂ and 4.3 NH per nm²", "what_changes": "the inhibitor", "about": "These values are gathered from the members' own records, and the series may have further members that aren't given here. A pair of members is compared in the methods that have both. The methods disagree on it if two put it in opposite orders, each by more than any stated margin, and it's otherwise too close to tell if one is within that margin. Signs are counted likewise. A percentage is null where the mean size is within the margin. Agreement between methods doesn't show that they're right.", "quantities": [{"quantity": "the whole precursor's adsorption energy on the full layer, in eV", "methods_and_checks": ["Plane-wave PAW DFT on slabs in the DFT code. Learned potentials proposed the structures, r²SCAN+rVV10 converged them, and any other method is a single point on those. Energies have no zero-point terms. Each member has the fastest of its searched reactions, by transition-state theory at 250 °C and 10 Pa, so the sort can change along the series. A product can fall back until its by-product leaves, or until a further step uses it up, which is assumed to take a second. An H atom that splits off an arriving molecule on a metal is assumed not to return. The layer is one packing in a small periodic cell, on an ideal slab, and a missing molecule repeats in every cell. A real layer has a range of gaps, and boundaries and dirt, and can spread aside to make room. A co-reactant can also change it, as by hydrolysing a silane's remaining ligands. So these numbers don't say whether a real film grows. No barrier in a layer has been checked against a measurement. Forty cases on layers were searched again, from another seed and with twice the effort. In r²SCAN+rVV10, 76 bound states moved by 0.06 eV on average (5% of the binding), and three were lower by 0.2 to 0.9 eV. 126 reactions' tops moved by 0.15 eV (13% of their mean distance from the gas's level): 12 were lower by 0.2 to 1.3 eV, and 14 higher by 0.2 to 1.0. So the fastest rate at 250 °C moved over a hundredfold on 17 of 75 faces. Both searches share their potentials and their rules for sites, and can miss the same path. These are calculated steps on ideal slabs, and no forecast of whether or where a film grows, even where the methods agree. A rule that we built on such steps called 22 of 50 published cases of selective deposition rightly (44%), where always saying “no selectivity” gets 25."], "members": [{"member": "AcOH [acetic acid]", "r²SCAN+rVV10": -1.04, "rev-vdW-DF2": -0.9, "optB88-vdW": -1.06, "HSE06-D3(BJ)": -1.04}, {"member": "Hacac [acetylacetone (enol)]", "r²SCAN+rVV10": -1.69, "rev-vdW-DF2": -1.56, "optB88-vdW": -1.75, "HSE06-D3(BJ)": -1.66}], "agreement": {"margin": 0.1, "all methods": {"on_each_member's_sign": {"agree": 2, "disagree": 0}, "on_each_pair's_order": {"agree": 1, "disagree": 0}}, "rev-vdW-DF2 against r²SCAN+rVV10": {"on_each_member's_sign": {"agree": 2, "disagree": 0}, "on_each_pair's_order": {"agree": 1, "disagree": 0}, "mean_difference": 0.135, "mean_absolute_difference_as_percent_of_the_mean_size": 9.9, "mean_absolute_difference_in_changes_between_members_as_percent_of_their_mean_size": 1.5}, "optB88-vdW against r²SCAN+rVV10": {"on_each_member's_sign": {"agree": 2, "disagree": 0}, "on_each_pair's_order": {"agree": 1, "disagree": 0}, "mean_difference": -0.04, "mean_absolute_difference_as_percent_of_the_mean_size": 2.9, "mean_absolute_difference_in_changes_between_members_as_percent_of_their_mean_size": 6.2}, "HSE06-D3(BJ) against r²SCAN+rVV10": {"on_each_member's_sign": {"agree": 2, "disagree": 0}, "on_each_pair's_order": {"agree": 1, "disagree": 0}, "mean_difference": 0.015, "mean_absolute_difference_as_percent_of_the_mean_size": 1.1, "mean_absolute_difference_in_changes_between_members_as_percent_of_their_mean_size": 4.6}}}, {"quantity": "the energy of the fastest reaction's top on the full layer, from the reactants, in eV", "methods_and_checks": ["Plane-wave PAW DFT on slabs in the DFT code. Learned potentials proposed the structures, r²SCAN+rVV10 converged them, and any other method is a single point on those. Energies have no zero-point terms. Each member has the fastest of its searched reactions, by transition-state theory at 250 °C and 10 Pa, so the sort can change along the series. A product can fall back until its by-product leaves, or until a further step uses it up, which is assumed to take a second. An H atom that splits off an arriving molecule on a metal is assumed not to return. The layer is one packing in a small periodic cell, on an ideal slab, and a missing molecule repeats in every cell. A real layer has a range of gaps, and boundaries and dirt, and can spread aside to make room. A co-reactant can also change it, as by hydrolysing a silane's remaining ligands. So these numbers don't say whether a real film grows. No barrier in a layer has been checked against a measurement. Forty cases on layers were searched again, from another seed and with twice the effort. In r²SCAN+rVV10, 76 bound states moved by 0.06 eV on average (5% of the binding), and three were lower by 0.2 to 0.9 eV. 126 reactions' tops moved by 0.15 eV (13% of their mean distance from the gas's level): 12 were lower by 0.2 to 1.3 eV, and 14 higher by 0.2 to 1.0. So the fastest rate at 250 °C moved over a hundredfold on 17 of 75 faces. Both searches share their potentials and their rules for sites, and can miss the same path. These are calculated steps on ideal slabs, and no forecast of whether or where a film grows, even where the methods agree. A rule that we built on such steps called 22 of 50 published cases of selective deposition rightly (44%), where always saying “no selectivity” gets 25."], "members": [{"member": "AcOH [acetic acid]", "note": "[C₂H₃O₂]* + WCl₅ → Cl* + [C₂H₃O₂]WCl₄, where the inhibitor's group is in square brackets. Somewhere on its path other bonds changed too, or an inhibitor was pushed up.", "r²SCAN+rVV10": 0.3, "rev-vdW-DF2": 0.32, "optB88-vdW": 0.12, "HSE06-D3(BJ)": 0.23}, {"member": "Hacac [acetylacetone (enol)]", "note": "[C₅H₇O₂]* + WCl₅ → Cl* + [C₅H₇O₂]WCl₄, where the inhibitor's group is in square brackets. Its top is a constrained structure, and no saddle.", "rev-vdW-DF2": 2.53, "optB88-vdW": 2.34, "HSE06-D3(BJ)": 2.74}]}, {"quantity": "the whole precursor's adsorption energy on the layer with one molecule missing, in eV", "methods_and_checks": ["Plane-wave PAW DFT on slabs in the DFT code. Learned potentials proposed the structures, r²SCAN+rVV10 converged them, and any other method is a single point on those. Energies have no zero-point terms. Each member has the fastest of its searched reactions, by transition-state theory at 250 °C and 10 Pa, so the sort can change along the series. A product can fall back until its by-product leaves, or until a further step uses it up, which is assumed to take a second. An H atom that splits off an arriving molecule on a metal is assumed not to return. The layer is one packing in a small periodic cell, on an ideal slab, and a missing molecule repeats in every cell. A real layer has a range of gaps, and boundaries and dirt, and can spread aside to make room. A co-reactant can also change it, as by hydrolysing a silane's remaining ligands. So these numbers don't say whether a real film grows. No barrier in a layer has been checked against a measurement. Forty cases on layers were searched again, from another seed and with twice the effort. In r²SCAN+rVV10, 76 bound states moved by 0.06 eV on average (5% of the binding), and three were lower by 0.2 to 0.9 eV. 126 reactions' tops moved by 0.15 eV (13% of their mean distance from the gas's level): 12 were lower by 0.2 to 1.3 eV, and 14 higher by 0.2 to 1.0. So the fastest rate at 250 °C moved over a hundredfold on 17 of 75 faces. Both searches share their potentials and their rules for sites, and can miss the same path. These are calculated steps on ideal slabs, and no forecast of whether or where a film grows, even where the methods agree. A rule that we built on such steps called 22 of 50 published cases of selective deposition rightly (44%), where always saying “no selectivity” gets 25."], "members": [{"member": "AcOH [acetic acid]", "r²SCAN+rVV10": -1.32, "rev-vdW-DF2": -1.11, "optB88-vdW": -1.33, "HSE06-D3(BJ)": -1.3}, {"member": "Hacac [acetylacetone (enol)]", "r²SCAN+rVV10": -1.72, "rev-vdW-DF2": -1.63, "optB88-vdW": -1.88, "HSE06-D3(BJ)": -1.65}], "agreement": {"margin": 0.1, "all methods": {"on_each_member's_sign": {"agree": 2, "disagree": 0}, "on_each_pair's_order": {"agree": 1, "disagree": 0}}, "rev-vdW-DF2 against r²SCAN+rVV10": {"on_each_member's_sign": {"agree": 2, "disagree": 0}, "on_each_pair's_order": {"agree": 1, "disagree": 0}, "mean_difference": 0.15, "mean_absolute_difference_as_percent_of_the_mean_size": 9.9, "mean_absolute_difference_in_changes_between_members_as_percent_of_their_mean_size": 30.0}, "optB88-vdW against r²SCAN+rVV10": {"on_each_member's_sign": {"agree": 2, "disagree": 0}, "on_each_pair's_order": {"agree": 1, "disagree": 0}, "mean_difference": -0.085, "mean_absolute_difference_as_percent_of_the_mean_size": 5.6, "mean_absolute_difference_in_changes_between_members_as_percent_of_their_mean_size": 37.5}, "HSE06-D3(BJ) against r²SCAN+rVV10": {"on_each_member's_sign": {"agree": 2, "disagree": 0}, "on_each_pair's_order": {"agree": 1, "disagree": 0}, "mean_difference": 0.045, "mean_absolute_difference_as_percent_of_the_mean_size": 3.0, "mean_absolute_difference_in_changes_between_members_as_percent_of_their_mean_size": 12.5}}}, {"quantity": "the energy of the fastest reaction's top on the layer with one molecule missing, from the reactants, in eV", "methods_and_checks": ["Plane-wave PAW DFT on slabs in the DFT code. Learned potentials proposed the structures, r²SCAN+rVV10 converged them, and any other method is a single point on those. Energies have no zero-point terms. Each member has the fastest of its searched reactions, by transition-state theory at 250 °C and 10 Pa, so the sort can change along the series. A product can fall back until its by-product leaves, or until a further step uses it up, which is assumed to take a second. An H atom that splits off an arriving molecule on a metal is assumed not to return. The layer is one packing in a small periodic cell, on an ideal slab, and a missing molecule repeats in every cell. A real layer has a range of gaps, and boundaries and dirt, and can spread aside to make room. A co-reactant can also change it, as by hydrolysing a silane's remaining ligands. So these numbers don't say whether a real film grows. No barrier in a layer has been checked against a measurement. Forty cases on layers were searched again, from another seed and with twice the effort. In r²SCAN+rVV10, 76 bound states moved by 0.06 eV on average (5% of the binding), and three were lower by 0.2 to 0.9 eV. 126 reactions' tops moved by 0.15 eV (13% of their mean distance from the gas's level): 12 were lower by 0.2 to 1.3 eV, and 14 higher by 0.2 to 1.0. So the fastest rate at 250 °C moved over a hundredfold on 17 of 75 faces. Both searches share their potentials and their rules for sites, and can miss the same path. These are calculated steps on ideal slabs, and no forecast of whether or where a film grows, even where the methods agree. A rule that we built on such steps called 22 of 50 published cases of selective deposition rightly (44%), where always saying “no selectivity” gets 25."], "members": [{"member": "AcOH [acetic acid]", "note": "N–H* + WCl₅ → N–WCl₄* + HCl.", "r²SCAN+rVV10": 0.17, "rev-vdW-DF2": 0.37, "optB88-vdW": 0.13, "HSE06-D3(BJ)": 0.04}, {"member": "Hacac [acetylacetone (enol)]", "note": "N–H* + WCl₅ → N–WCl₄* + HCl. Its top is a constrained structure, and no saddle. The path was still rising at its top, so the true one may be higher, unless that rise was only the springs' strain. Somewhere on its path other bonds changed too, or an inhibitor was pushed up.", "r²SCAN+rVV10": 0.29, "rev-vdW-DF2": 0.44, "optB88-vdW": 0.14, "HSE06-D3(BJ)": 0.21}], "agreement": {"margin": 0.1, "all methods": {"on_each_member's_sign": {"agree": 1, "disagree": 0, "too_close_to_tell": 1}, "on_each_pair's_order": {"agree": 0, "disagree": 0, "too_close_to_tell": 1}}, "rev-vdW-DF2 against r²SCAN+rVV10": {"on_each_member's_sign": {"agree": 2, "disagree": 0}, "on_each_pair's_order": {"agree": 0, "disagree": 0, "too_close_to_tell": 1}, "mean_difference": 0.175, "mean_absolute_difference_as_percent_of_the_mean_size": 76.1, "mean_absolute_difference_in_changes_between_members_as_percent_of_their_mean_size": 41.7}, "optB88-vdW against r²SCAN+rVV10": {"on_each_member's_sign": {"agree": 2, "disagree": 0}, "on_each_pair's_order": {"agree": 0, "disagree": 0, "too_close_to_tell": 1}, "mean_difference": -0.095, "mean_absolute_difference_as_percent_of_the_mean_size": 41.3, "mean_absolute_difference_in_changes_between_members_as_percent_of_their_mean_size": 91.7}, "HSE06-D3(BJ) against r²SCAN+rVV10": {"on_each_member's_sign": {"agree": 1, "disagree": 0, "too_close_to_tell": 1}, "on_each_pair's_order": {"agree": 1, "disagree": 0}, "mean_difference": -0.105, "mean_absolute_difference_as_percent_of_the_mean_size": 45.7, "mean_absolute_difference_in_changes_between_members_as_percent_of_their_mean_size": 41.7}}}]}